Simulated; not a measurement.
{"formula": "SrNi4Ge6", "space_group": "I-42m", "property": "plasma frequency and Fermi velocity", "method": {"name": "r²SCAN", "program": "The DFT code and BoltzTraP2 26.3.1", "known_error": "In our tests on 28 metals, its plasma frequencies missed the measured ones by 13% in the median and were mostly too high, most of all in the magnets Fe and FeSn, at 1.7 and 2.6 times the measured."}, "notes": ["BoltzTraP2 interpolated the bands from 726 irreducible k-points. The sums over the Fermi surface are at 300 K, without spin–orbit coupling. The plasma frequency is Drude's, unscreened. All electrons are taken to have one mean free path λ, which isn't calculated. Correlations that make electrons heavier are left out."], "structure": {"cell": {"a": 6.38, "c": 8.707}, "sites": [["Sr", "2a", 0, 0, 0], ["Ni", "8i", 0.1585, 0.1585, 0.4001], ["Ge", "4c", 0, 0.5, 0], ["Ge", "8i", 0.1962, 0.1962, 0.6843]], "relaxed_in": "r²SCAN", "starting_structure": "a guess, made by putting other elements into a known structure and scaling its cell"}, "values": {"plasma_frequency_eV": 3.61, "rms_fermi_velocity_1e5_m_per_s": 4.17, "resistivity_times_mean_free_path_1e-16_ohm_m2": 16.9, "lowest_plasma_frequency_eV": 3.42, "highest_plasma_frequency_eV": 3.7, "resistivity_times_mean_free_path_along_best_axis_1e-16_ohm_m2": 16.3, "resistivity_times_mean_free_path_along_worst_axis_1e-16_ohm_m2": 18.2}, "ground_state": {"method": "r²SCAN", "program": "dft", "energy_above_hull_meV_per_atom": 122, "magnetic_order": "none"}, "notes_on_the_results": {"notes": ["The plasma frequency is 3.70 eV in the ab plane and 3.42 along c, with a root mean square of 3.61. On their own k-mesh, these sums have 0.46 states per eV and atom at the Fermi level.", "The resistivity times λ is 16.3 × 10⁻¹⁶ Ω m² in the ab plane and 18.2 along c, with a harmonic mean of 16.9."]}, "run_times": {"this_property": ["r²SCAN single point with band energies (11 atoms, 7×7×7 k-mesh, bands at 50 k-points): 30 s on 4 vCPUs (AMD EPYC).", "r²SCAN single point with band energies, 6 runs (11 atoms, 7×7×7 k-mesh): from 13 s (bands at 114 k-points) to 49 s (bands at 726 k-points) on 16 vCPUs, summing to 3.1 min.", "BoltzTraP2, band interpolation and Boltzmann transport, 4 runs (11 atoms): from 4 s (6 bands, 50 irreducible k-points) to 7 s (7 bands, 726 irreducible k-points) on 4 vCPUs (AMD EPYC), summing to 21 s.", "Together these used 53 vCPU-minutes."]}}